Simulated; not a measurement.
{"material": "P4/mmm CoPt(001) on Fm-3m PbSe(100)", "family": "metals on semiconductors and insulators", "design": {"substrate": "PbSe", "film": "CoPt", "fit": 1}, "method": "One abrupt interface between two stoichiometric slabs in vacuum, at 0 K, with the film strained to the substrate. Indices are on the axes of each space group's standard setting. Each crystal was relaxed beforehand in r²SCAN+rVV10 in VASP. The learned potential PET-MAD ranked its faces and endings, and with D3 chose the arrangement, and but for magnetic metals and some other magnets set the film's thinning and inner displacements and each slab's far face, which DFT holds as they are. r²SCAN+rVV10 in our DFT code (PAW, 480 eV, dipole correction) relaxed up to 6 Å on each side of the interface, and the same atoms of each slab alone, for up to three pairs of endings. The values are those of the pair with the highest work of separation less the cost of its two cuts, which is the potential's less what the bare slabs gain in DFT. Band edges are those of the unstrained bulk crystals in HSE06, plus any spin–orbit shift, lined up by the atoms' potentials in each slab's middle, and followed to the interface along any field there. The spin–orbit shifts of PbSe are HSE06's own, on that build. They're how far the whole zone's edges move, against the mean potential, when the coupling is turned on.", "check_against_measurements": {"summary": "The barriers were compared with published measurements on 249 pairs, whatever face was measured and with a pair's two barriers related by its measured gap, and were 0.45 eV off for electrons and 0.53 for holes (root mean square), with the largest misses on wide gaps. Their differences between two substrates under one metal beat predicting none, though for electrons only narrowly without the gaps of over 5 eV, but those between two metals on one substrate didn't: they were 0.44 eV off against 0.38, though 70% of those measured at 0.2 eV or more had the right sign. The works were compared with those of 62 pairs, mostly from liquid drops on ceramics or glass and then raised by 28% (the median by which the solid metals' calculated surface energies exceed their liquids' measured surface tensions), and were 0.76 J/m² too high on average, most of all on nitrides, SiC and diamond, and their differences were worse than predicting none (1.04 against 0.54 J/m²). The dipole is unchecked. Where two metals' barriers were calculated to differ by 0.65 eV or more, the measured difference was typically a third of that, so a ranking of metals is the calculation's, and may not hold in real contacts. The 25 electron barriers that were calculated at 0.6 eV or less, with 1.5 eV or more for holes, were 0.5 eV too low on average. About a fifth of the library was added after this comparison: most of its magnets, ordered alloys and semimetals, every crystal of over 24 atoms, and those with Pr, Nd or a noble gas. Eleven electron barriers with those metals, seven of them Cr's, were then 0.77 eV off, or 0.43 without Cr on BN, which was 2.2 eV too low. Three more were stopped unfinished.", "properties": {"electron barrier": {"bar": "missed, with an error in a change of substrate of 0.63 eV, against a bar of 0.40 and 1.31 for predicting no change", "least_change_taken_as_resolved": "0.65 eV"}, "hole barrier": {"bar": "missed, with an error in a change of substrate of 0.80 eV, against a bar of 0.40 and 1.71 for predicting no change", "least_change_taken_as_resolved": "0.8 eV"}}, "failed": {"a barrier's change between two metals on one substrate": "an error of 0.44 eV, against a bar of 0.40 and 0.38 for predicting no change", "work of separation": "an error in a change of 1.04 J/m², against a bar of 0.45 and 0.54 for predicting no change"}}, "known_limit": "Against measurements of liquid metals on crystals with a gap, this method's works of separation did worse than predicting no change. They are those of ideal, clean faces, and can be many times the measured ones, above all on diamond, SiC and nitrides. Our DFT code often warns that a k-mesh, which is shifted off Γ, lacks the crystal's symmetry. For 107 bulk crystals with that warning, the HSE06 gaps were within 0.1 eV of VASP's. Its effect on the slabs is untested.", "warnings": ["Nothing tests how far the two crystals would react in time, or whether this interface could be grown. Other faces, endings or oxygen contents can give very different values."], "caution": "Some of these results are doubtful; see the notes after them.", "substrate": {"formula": "PbSe", "space_group": "Fm-3m", "lattice_lengths_A": [6.145, 6.145, 6.145], "face": "(100)", "cells_in_the_ending": 1, "outer_planes_before_relaxing": "PbSe, PbSe at 3.1 Å", "on_the_relaxed_bare_face": "each element's outermost atom lies at a depth of 0.0 Å for Se and 0.1 Å for Pb", "hse06_gap_eV": 0.15, "r2scan_rvv10_gap_without_spin_orbit_coupling_eV": 0.57, "spin_orbit_coupling_included": true, "bare_ionisation_energy_eV": 4.51, "bare_electron_affinity_eV": 4.36}, "film": {"formula": "CoPt", "space_group": "P4/mmm", "lattice_lengths_A": [2.672, 2.672, 3.711], "face": "(001)", "cells_in_the_ending": 1, "outer_planes_before_relaxing": "Co, Pt at 1.9 Å", "on_the_relaxed_bare_face": "each element's outermost atom lies at a depth of 0.0 Å for Co and 1.8 Å for Pt", "note": "The lattice lengths are the unstrained crystal's, and the bare levels the strained film's.", "bare_work_function_eV": 4.4}, "fit": "5 cells of CoPt(001) on 2 of PbSe(100), with [2-10] along [001], in 37.8 Å² and 72 atoms; the film is strained by +2.9% and +2.9% in the plane and −3.1% along its normal", "values": {"electron_barrier_eV": null, "hole_barrier_eV": null, "work_of_separation_J_per_m2": 1.82, "shortest_distance_across_A": 2.34, "interface_dipole_eV": null}, "standard_errors": {"electron_barrier_eV": null, "hole_barrier_eV": null, "interface_dipole_eV": null}, "definitions": {"electron_barrier_eV": "The substrate's conduction edge less the Fermi level.", "hole_barrier_eV": "The Fermi level less the substrate's valence edge.", "work_of_separation_J_per_m2": "The energy to part the interface into two relaxed slabs, with the film still strained.", "shortest_distance_across_A": "The shortest distance between an atom of the substrate and one of the film.", "interface_dipole_eV": "How far joining raises the film's levels against the substrate's, from where a common vacuum level puts them.", "standard_errors": "Rough allowances for tied endings, a field in a slab, charge in r²SCAN's bands or a semimetal's gap on the k-mesh. They aren't statistical, and leave out the method's own error."}, "search": ["the learned potential PET-MAD, with D3's dispersion, relaxed 32 placings of 2 pairs of endings, and has a work of separation of 2.77 J/m² for this one", "PbSe ends, before relaxing and in one cell of its face, in PbSe, PbSe at 3.1 Å", "CoPt ends, before relaxing and in one cell of its face, in Co, Pt at 1.9 Å", "the potential has no spin, and was given Ni in place of Co", "in the search, ferromagnetic CoPt kept its bulk's structure throughout"], "other_endings": null, "bonding": "shortest distance across 2.34 Å (Co–Se, the film's atom first); contacts within 1.17 times their covalent radii and 0.7 Å of both atoms' shortest: Co–Se 21.2 per nm² at 2.34–2.74 Å, Co–Pb 13.2 per nm² at 2.71–3.12 Å", "structure": {"cell_A": [[4.345, 4.345, 0.0], [-4.345, 4.345, 0.0], [0.0, 0.0, 50.4]], "symbols": "Pb Se Pb Se Pb Se Pb Se Pb Se Pb Se Pb Se Pb Se Pb Se Pb Se Pb Se Pb Se Pb Se Pb Se Pb Se Pb Se Pt Co Pt Co Pt Co Pt Co Pt Co Pt Co Pt Co Pt Co Pt Co Pt Co Pt Co Pt Co Pt Co Pt Co Pt Co Pt Co Pt Co Pt Co Pt Co Pt Co", "substrate_atoms": 32, "positions_from_the_learned_potential_A": [[2.17, 2.17, 7.26], [-0.0, 8.68, 7.24], [4.34, 4.34, 10.14], [2.17, 2.17, 10.15], [2.17, 2.17, 13.35], [0.0, 0.0, 13.35], [0.0, 0.0, 16.42], [2.17, 2.17, 16.42], [2.17, 2.17, 19.49], [0.0, 0.0, 19.49], [0.0, 0.0, 22.57], [2.17, 2.17, 22.57], [2.14, 2.3, 25.54], [4.3, 4.36, 25.54], [-2.88, 5.34, 28.56], [2.34, 3.96, 29.24], [2.17, 6.52, 7.26], [-0.0, 4.34, 7.24], [-0.0, 4.34, 10.14], [2.17, 6.51, 10.15], [-2.17, 2.17, 13.35], [0.0, 4.35, 13.35], [0.0, 4.35, 16.42], [-2.17, 2.17, 16.42], [-2.17, 2.17, 19.49], [0.0, 4.35, 19.49], [0.0, 4.35, 22.57], [-2.17, 2.17, 22.57], [-2.06, 2.21, 25.57], [-0.02, 4.32, 25.56], [0.26, 6.28, 28.36], [-1.1, 2.57, 29.17], [-0.23, 4.93, 43.16], [-1.1, 6.67, 41.36], [-0.23, 4.93, 39.56], [-1.1, 6.67, 37.77], [-0.23, 4.93, 35.97], [-1.1, 6.67, 34.17], [-0.23, 4.93, 32.37], [-1.1, 6.67, 30.58], [2.37, 4.06, 43.16], [1.51, 5.8, 41.36], [2.37, 4.06, 39.56], [1.51, 5.8, 37.77], [2.37, 4.06, 35.97], [1.51, 5.8, 34.17], [2.37, 4.06, 32.37], [1.51, 5.8, 30.58], [-1.1, 2.32, 43.16], [-1.97, 4.06, 41.36], [-1.1, 2.32, 39.56], [-1.97, 4.06, 37.77], [-1.1, 2.32, 35.97], [-1.97, 4.06, 34.17], [-1.1, 2.32, 32.37], [-1.97, 4.06, 30.58], [-2.84, 5.8, 43.16], [0.64, 3.19, 41.36], [-2.84, 5.8, 39.56], [0.64, 3.19, 37.77], [-2.84, 5.8, 35.97], [0.64, 3.19, 34.17], [-2.84, 5.8, 32.37], [0.64, 3.19, 30.58], [0.64, 7.54, 43.16], [-0.23, 0.58, 41.36], [0.64, 7.54, 39.56], [-0.23, 0.58, 37.77], [0.64, 7.54, 35.97], [-0.23, 0.58, 34.17], [0.64, 7.54, 32.37], [-0.23, 0.58, 30.58]], "relaxed_positions_A": [[2.17, 2.17, 7.26], [-0.0, 8.68, 7.24], [4.34, 4.34, 10.14], [2.17, 2.17, 10.15], [2.17, 2.17, 13.35], [0.0, 0.0, 13.35], [0.0, 0.0, 16.42], [2.17, 2.17, 16.42], [2.17, 2.17, 19.49], [0.0, 0.0, 19.49], [0.0, 0.0, 22.57], [2.17, 2.17, 22.57], [2.18, 2.28, 25.52], [4.34, 4.34, 25.55], [-2.96, 5.34, 28.59], [2.37, 3.89, 29.19], [2.17, 6.52, 7.26], [-0.0, 4.34, 7.24], [-0.0, 4.34, 10.14], [2.17, 6.51, 10.15], [-2.17, 2.17, 13.35], [0.0, 4.35, 13.35], [0.0, 4.35, 16.42], [-2.17, 2.17, 16.42], [-2.17, 2.17, 19.49], [0.0, 4.35, 19.49], [0.0, 4.35, 22.57], [-2.17, 2.17, 22.57], [-2.03, 2.21, 25.55], [0.0, 4.31, 25.55], [0.26, 6.1, 28.39], [-1.16, 2.71, 29.13], [-0.25, 4.93, 43.31], [-1.12, 6.66, 41.51], [-0.25, 4.93, 39.71], [-1.12, 6.66, 37.92], [-0.25, 4.93, 36.12], [-1.09, 6.65, 34.33], [-0.22, 4.94, 32.53], [-1.1, 6.6, 30.77], [2.36, 4.06, 43.31], [1.49, 5.79, 41.51], [2.36, 4.06, 39.71], [1.49, 5.79, 37.92], [2.36, 4.06, 36.12], [1.48, 5.81, 34.33], [2.38, 4.03, 32.57], [1.56, 5.76, 30.75], [-1.12, 2.32, 43.31], [-1.98, 4.06, 41.51], [-1.12, 2.32, 39.71], [-1.98, 4.06, 37.92], [-1.12, 2.32, 36.12], [-2.0, 4.07, 34.32], [-1.11, 2.31, 32.56], [-1.98, 4.11, 30.81], [-2.85, 5.79, 43.31], [0.62, 3.19, 41.51], [-2.85, 5.79, 39.71], [0.62, 3.19, 37.92], [-2.85, 5.79, 36.12], [0.63, 3.17, 34.33], [-2.88, 5.79, 32.5], [0.63, 3.2, 30.76], [0.62, 7.53, 43.31], [-0.25, 0.58, 41.51], [0.62, 7.53, 39.71], [-0.25, 0.58, 37.92], [0.62, 7.53, 36.12], [-0.24, 0.58, 34.33], [0.62, 7.53, 32.45], [-0.32, 0.62, 30.7]], "largest_force_eV_per_A": 0.045}, "notes_on_the_results": {"warnings": ["Spin–orbit coupling may close or invert PbSe's gap, so its edges may be out by a few tenths of an eV.", "The joined cell has rearranged, moving an atom of Pb in PbSe by 1.8 Å, and another search could end elsewhere.", "The comparison with measurements had no search of the whole zone, and took every spin–orbit shift from r²SCAN, so it doesn't test how the edges of PbSe are found here."], "why_null": "Values of electron_barrier_eV, hole_barrier_eV, interface_dipole_eV and other_endings that aren't known to be sound are left out."}, "run_times": ["structure search with the learned potential PET-MAD and D3 (72 atoms): 126 s on 16 vCPUs (AMD EPYC).", "r²SCAN+rVV10 potentials and edges of a bulk crystal in our DFT code (2 atoms): 4 s on 16 vCPUs (AMD EPYC).", "HSE06 band edges of a bulk crystal in our DFT code (2 atoms): 6 s on 16 vCPUs (AMD EPYC).", "r²SCAN+rVV10 relaxation of a slab in our DFT code, 5 runs (32 to 72 atoms): 183 to 3,966 s each on 16 vCPUs (AMD EPYC, Intel Xeon).", "r²SCAN+rVV10 single point of a slab in our DFT code, 2 runs (72 atoms): 412 to 762 s each on 60 vCPUs (AMD EPYC).", "r²SCAN+rVV10 single point of a slab in our DFT code, 3 runs (32 to 40 atoms): 46 to 827 s each on 16 vCPUs (AMD EPYC).", "HSE06 band edges of PbSe, at listed points and over the zone, in our DFT code (2 atoms): 9 s on 16 vCPUs (Intel Xeon).", "HSE06 band edges of PbSe over the zone, without and with spin–orbit coupling, each started from r²SCAN, in our DFT code (2 atoms): 41 s on 16 vCPUs (Intel Xeon)."]}